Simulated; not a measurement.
{"material": "I4/mmm Sm₂O₂Te(103) on Ia-3d Y₃Al₅O₁₂(110)", "family": "junctions of semiconductors and insulators", "design": {"substrate": "Y3Al5O12", "film": "Sm2O2Te", "fit": 1}, "method": "One abrupt interface between two stoichiometric slabs in vacuum, at 0 K, with the film strained to the substrate. Indices are on the axes of each space group's standard setting. Each crystal was relaxed beforehand in r²SCAN+rVV10 in VASP. The learned potential PET-MAD ranked its faces and endings, and with D3 chose the arrangement, and but for magnetic metals and some other magnets set the film's thinning and inner displacements and each slab's far face, which DFT holds as they are. r²SCAN+rVV10 in our DFT code (PAW, 480 eV, dipole correction) relaxed up to 6 Å on each side of the interface, and the same atoms of each slab alone, for up to three pairs of endings. The values are those of the pair with the highest work of separation less the cost of its two cuts, which is the potential's less what the bare slabs gain in DFT. That pair's bare substrate is then looked up in a table, made once beforehand, of the slabs that this library's calculations relaxed for the same cut of that face. The lowest in the same cell and on the same k-mesh is taken, unless one on another mesh, or in a smaller cell that tiles this one, is clearly lower. Any with more paired anions is passed over. The table's slab is run as it stands, in this cell and on this k-mesh, and here it's 0.26 J/m² lower than the search's own. So the work of separation, the substrate's bare levels and the dipole are that slab's. The bare film is the search's own, and may not be its lowest. The field that carries the joined cell's band edges to the interface is still fitted with the search's own slab. Band edges are those of the unstrained bulk crystals in HSE06, plus any spin–orbit shift, lined up by the atoms' potentials in each slab's middle, and followed to the interface along any field there. The spin–orbit shifts of Y₃Al₅O₁₂ and Sm₂O₂Te are from r²SCAN in VASP.", "check_against_measurements": {"summary": "The valence offsets were compared with published measurements on 103 pairs, whatever face was measured, and the conduction offsets on 40, many of them derived from measured gaps. They were 0.91 and 0.93 eV off (root mean square). Half of the valence offsets were within 0.38 eV, but 19 missed by over 1 eV, and the worst by 3.9 eV. Sorted afterwards, those with a face that is said to be made neutral by a partly filled plane, or with a warning of a field, did no better than predicting no change, and those with a gap of over 6 eV were about 1.2 eV off. The work and the dipole are unchecked. About a fifth of the library was added after this comparison: most of its magnets, ordered alloys and semimetals, every crystal of over 24 atoms, and those with Pr, Nd or a noble gas.", "properties": {"valence offset": {"bar": "missed, with a mean error in a change of 0.92 eV, against a bar of 0.35 and 1.76 for predicting no change", "least_change_taken_as_resolved": "0.95 eV"}, "conduction offset": {"bar": "missed, with a mean error in a change of 0.70 eV, against a bar of 0.35 and 1.42 for predicting no change", "least_change_taken_as_resolved": "0.95 eV"}}}, "known_limit": "Where our DFT code holds a lanthanide's 4f shell in the core, it uses pslibrary's PAW files with an added f projector. That projector was set by agreement with VASP, so a repeat in VASP isn't wholly independent. Our DFT code often warns that a k-mesh, which is shifted off Γ, lacks the crystal's symmetry. For 107 bulk crystals with that warning, the HSE06 gaps were within 0.1 eV of VASP's. Its effect on the slabs is untested.", "warnings": ["The 4f electrons of Sm are held in the core, as for a trivalent atom, by pslibrary's PAW files with an added f projector that was set by agreement with VASP.", "Only those faces of Y₃Al₅O₁₂ that have small cells were tried, so it may have one of lower energy.", "Nothing tests how far the two crystals would react in time, or whether this interface could be grown. Other faces, endings or oxygen contents can give very different values."], "caution": "Some of these results are doubtful; see the notes after them.", "substrate": {"formula": "Y3Al5O12", "space_group": "Ia-3d", "lattice_lengths_A": [11.98, 11.98, 11.98], "face": "(110)", "cells_in_the_ending": 1, "outer_planes_before_relaxing": "O, YAl at 0.4 Å, O₃ at 1.0 Å, Y₂Al₂O₄ at 1.6 Å (the cut goes through a plane of O₄, and leaves it partly filled, with O)", "on_the_relaxed_bare_face": "each element's outermost atom lies at a depth of 0.0 Å for O, 0.6 Å for Y and 0.7 Å for Al", "hse06_gap_eV": 6.25, "r2scan_rvv10_gap_without_spin_orbit_coupling_eV": 5.06, "spin_orbit_coupling_included": true, "bare_ionisation_energy_eV": 7.45, "bare_electron_affinity_eV": 1.2}, "film": {"formula": "Sm2O2Te", "space_group": "I4/mmm", "lattice_lengths_A": [3.991, 3.991, 12.676], "face": "(103)", "cells_in_the_ending": 1, "outer_planes_before_relaxing": "O, Sm₂Te at 0.7 Å, O at 1.5 Å, O at 2.9 Å", "on_the_relaxed_bare_face": "each element's outermost atom lies at a depth of 0.0 Å for O, 0.7 Å for Te and 0.7 Å for Sm", "note": "The lattice lengths are the unstrained crystal's, and the bare levels the strained film's.", "hse06_gap_eV": 2.02, "r2scan_rvv10_gap_without_spin_orbit_coupling_eV": 1.81, "spin_orbit_coupling_included": true, "bare_ionisation_energy_eV": 4.45, "bare_electron_affinity_eV": 2.43}, "fit": "3 cells of Sm₂O₂Te(103) on 1 of Y₃Al₅O₁₂(110), with [3-3-1] along [1-1-1], in 101.5 Å² and 305 atoms; the film is strained by +0.1% and −2.8% in the plane and +1.7% along its normal", "values": {"valence_offset_eV": 3.28, "conduction_offset_eV": -0.94, "work_of_separation_J_per_m2": 1.29, "shortest_distance_across_A": 1.83, "interface_dipole_eV": 0.29, "alignment": "straddling (type I), with the lower conduction edge in Sm₂O₂Te and the higher valence edge in Sm₂O₂Te"}, "standard_errors": {}, "definitions": {"valence_offset_eV": "The film's valence edge less the substrate's.", "conduction_offset_eV": "The film's conduction edge less the substrate's.", "work_of_separation_J_per_m2": "The energy to part the interface into two relaxed slabs, with the film still strained.", "shortest_distance_across_A": "The shortest distance between an atom of the substrate and one of the film.", "interface_dipole_eV": "How far joining raises the film's levels against the substrate's, from where a common vacuum level puts them."}, "search": ["the learned potential PET-MAD, with D3's dispersion, relaxed 32 placings, and has a work of separation of 1.56 J/m² for this one, against its own bare slabs", "Y₃Al₅O₁₂ ends, before relaxing and in one cell of its face, in O, YAl at 0.4 Å, O₃ at 1.0 Å, Y₂Al₂O₄ at 1.6 Å (the cut goes through a plane of O₄, and leaves it partly filled, with O)", "Sm₂O₂Te ends, before relaxing and in one cell of its face, in O, Sm₂Te at 0.7 Å, O at 1.5 Å, O at 2.9 Å", "the potential has no spin, and was given Y in place of Sm"], "other_endings": [], "bonding": "shortest distance across 1.83 Å (O–Al, the film's atom first); contacts within 1.17 times their covalent radii and 0.7 Å of both atoms' shortest: O–Al 1.0 per nm² at 1.83 Å, O–Y 2.0 per nm² at 2.27–2.42 Å, Sm–O 4.9 per nm² at 2.34–2.46 Å, Te–Al 1.0 per nm² at 2.56 Å, Te–Y 1.0 per nm² at 2.95 Å", "structure": {"cell_A": [[10.375, 0.0, 0.0], [-3.458, 9.782, 0.0], [0.0, 0.0, 56.0]], "symbols": "O Y Al O O O Y Y Al Al O O O O O O O O Al Al Al Al O O O O O O O O Y Y Al Al O O O O Y Y Al Al O O O O Y Y Al Al O O O O O O O O Al Al Al Al O O O O O O O O Y Y Al Al O O O O Y Y Al Al O O O O Y Y Al Al O O O O O O O O Al Al Al Al O O O O O O O O Y Y Al Al O O O O Y Y Al Al O O O O Y Y Al Al O O O O O O O O Al Al Al Al O O O O O O O O Y Y Al Al O O O O Y Y Al Al O O O O Y Y Al Al O O O O O O O O Al Al Al Al O O O O O O O O Y Y Al Al O O O Y Al O O Sm Te Sm O O Sm Te Sm O O Sm Te Sm O O Sm Te Sm O O Sm Te Sm O O Sm Te Sm O O Sm Te Sm O O Sm Te Sm O O Sm Te Sm O O Sm Te Sm O O Sm Te Sm O O Sm Te Sm O O Sm Te Sm O O Sm Te Sm O O Sm Te Sm O O Sm Te Sm O O Sm Te Sm O O Sm Te Sm O O Sm Te Sm O O Sm Te Sm O O Sm Te Sm O", "substrate_atoms": 200, "positions_from_the_learned_potential_A": [[2.89, 2.3, 7.44], [6.27, 4.74, 7.8], [4.39, 2.21, 8.21], [6.03, 1.92, 7.54], [2.37, 5.06, 8.22], [-0.4, 4.88, 8.15], [1.13, 3.18, 8.31], [0.95, 6.58, 8.64], [4.17, 7.96, 8.84], [7.53, 1.71, 8.53], [9.15, 1.07, 8.44], [2.61, 8.51, 8.55], [7.46, 6.0, 8.89], [4.8, 3.78, 8.97], [4.73, 6.34, 8.78], [7.62, 3.45, 8.98], [0.26, 8.62, 9.51], [1.24, 1.22, 9.52], [10.16, 0.24, 9.73], [-1.57, 4.86, 9.57], [3.47, 4.93, 9.65], [1.76, 9.61, 9.77], [6.73, 1.01, 9.99], [5.3, 8.72, 9.9], [2.34, 3.56, 10.34], [-0.52, 6.25, 10.4], [-0.54, 3.62, 10.53], [2.37, 6.26, 10.5], [-2.57, 8.49, 10.59], [4.19, 1.4, 10.0], [6.21, 6.73, 10.63], [6.19, 3.14, 10.79], [2.49, 1.82, 10.56], [-0.86, 7.96, 10.66], [4.67, 4.9, 11.21], [7.5, 4.93, 11.24], [2.14, 9.02, 11.46], [9.82, 0.8, 11.44], [0.88, 4.87, 11.75], [7.76, 0.02, 11.88], [2.6, 7.35, 11.85], [9.49, 2.49, 11.8], [4.29, 7.56, 12.26], [7.8, 2.3, 12.27], [-0.49, 8.42, 12.38], [2.28, 1.38, 12.29], [4.28, 0.58, 12.89], [-2.61, 9.16, 12.81], [7.79, 5.51, 12.86], [4.31, 4.3, 12.82], [5.27, 2.79, 12.85], [6.8, 6.98, 12.88], [0.14, 3.12, 13.08], [1.59, 6.66, 13.08], [-0.89, 5.78, 13.23], [2.62, 4.0, 13.23], [5.65, 9.19, 13.75], [6.45, 0.59, 13.75], [6.92, 2.45, 13.92], [1.73, 2.45, 13.92], [5.19, 7.34, 13.92], [-0.0, 7.34, 13.92], [4.72, 5.48, 14.08], [7.38, 4.3, 14.08], [0.89, 8.89, 14.6], [0.84, 0.89, 14.6], [3.32, 1.77, 14.75], [-1.59, 8.01, 14.75], [8.51, 2.06, 14.92], [3.6, 7.72, 14.92], [-0.86, 4.28, 14.97], [2.59, 5.5, 14.97], [2.59, 9.17, 14.97], [9.51, 0.61, 14.97], [0.47, 6.26, 15.44], [1.26, 3.52, 15.44], [6.08, 7.16, 15.6], [6.02, 2.62, 15.6], [2.59, -0.0, 16.03], [6.05, 4.89, 16.03], [7.78, 7.34, 16.03], [4.32, 2.45, 16.03], [8.18, 5.67, 16.46], [3.92, 4.11, 16.46], [9.21, 0.08, 16.63], [2.9, 9.7, 16.63], [4.32, 7.95, 17.09], [7.78, 1.83, 17.09], [0.86, 3.06, 17.09], [0.86, 6.72, 17.09], [2.57, 6.26, 17.15], [-0.84, 3.52, 17.15], [4.02, 1.28, 17.32], [-2.29, 8.51, 17.32], [1.17, 1.36, 17.46], [0.56, 8.42, 17.46], [7.05, 3.83, 17.98], [5.05, 5.95, 17.98], [3.46, 4.89, 18.15], [5.19, -0.0, 18.15], [0.0, 0.0, 18.15], [-1.73, 4.89, 18.15], [-0.14, 5.95, 18.32], [1.87, 3.83, 18.32], [5.75, 8.42, 18.84], [6.35, 1.36, 18.84], [2.9, 8.51, 18.98], [9.21, 1.28, 18.98], [4.35, 3.52, 19.15], [7.75, 6.26, 19.15], [2.59, 1.83, 19.21], [-0.86, 7.95, 19.21], [6.05, 6.72, 19.21], [6.05, 3.06, 19.21], [-2.29, 9.7, 19.67], [4.02, 0.08, 19.67], [-1.26, 4.11, 19.84], [2.99, 5.67, 19.84], [4.32, 9.78, 20.27], [0.86, 4.89, 20.27], [-0.86, 2.45, 20.27], [2.59, 7.34, 20.27], [0.84, 2.62, 20.7], [0.89, 7.16, 20.7], [6.45, 3.52, 20.87], [5.65, 6.26, 20.87], [7.78, 5.5, 21.33], [4.32, 4.28, 21.33], [4.32, 0.61, 21.33], [-2.59, 9.17, 21.33], [-1.59, 7.72, 21.39], [3.32, 2.06, 21.39], [3.6, 8.01, 21.56], [8.51, 1.77, 21.56], [6.02, 0.89, 21.7], [6.08, 8.89, 21.7], [2.2, 4.3, 22.22], [-0.47, 5.48, 22.22], [-0.0, 7.34, 22.39], [5.19, 7.34, 22.39], [1.73, 2.45, 22.39], [6.92, 2.45, 22.39], [1.26, 0.59, 22.55], [0.47, 9.19, 22.55], [7.87, 4.0, 23.09], [4.29, 5.77, 23.05], [6.8, 6.64, 23.23], [5.32, 3.16, 23.18], [1.62, 6.95, 23.48], [0.14, 2.8, 23.45], [2.64, 9.15, 23.43], [9.49, 0.63, 23.48], [-0.8, 4.3, 23.5], [2.61, 5.48, 23.46], [7.38, 1.44, 23.89], [4.65, 8.33, 23.98], [2.58, 2.3, 24.06], [-0.93, 7.58, 23.97], [6.16, 4.83, 24.44], [2.57, 0.02, 24.36], [4.26, 2.54, 24.44], [-2.59, 7.41, 24.43], [4.62, 0.86, 24.74], [-2.99, 9.05, 24.97], [2.39, 4.87, 25.12], [-0.45, 4.83, 25.16], [1.0, 3.1, 25.72], [1.14, 6.71, 25.76], [4.19, 7.67, 25.69], [7.76, 2.02, 25.51], [9.38, 1.35, 25.68], [2.62, 8.67, 25.67], [7.95, 6.57, 25.99], [4.7, 3.6, 25.77], [5.16, 6.19, 25.73], [7.5, 3.71, 25.99], [0.03, 8.75, 26.29], [1.56, 1.05, 26.58], [10.35, 0.05, 26.64], [-1.47, 4.88, 26.8], [3.61, 4.92, 26.69], [5.0, 0.17, 26.31], [6.59, 1.23, 26.56], [5.31, 8.59, 26.8], [2.68, 3.35, 27.41], [-0.34, 6.32, 27.41], [-0.48, 3.49, 27.44], [3.0, 6.61, 26.87], [-2.53, 8.53, 27.84], [4.42, 1.08, 27.74], [6.35, 6.65, 27.6], [5.75, 3.13, 27.72], [2.71, 1.59, 27.83], [-1.25, 7.73, 26.97], [4.84, 5.14, 28.14], [7.8, 5.06, 28.3], [9.65, 0.71, 28.31], [7.55, 0.01, 28.07], [9.22, 2.43, 28.6], [7.46, 2.16, 28.86], [3.67, 1.91, 48.56], [1.96, 3.12, 47.8], [3.23, 9.57, 47.93], [-0.32, 9.62, 47.88], [1.46, 1.02, 47.16], [1.59, 3.38, 45.68], [2.14, 7.89, 45.12], [4.47, 1.31, 45.09], [1.04, 1.32, 44.96], [3.93, 9.07, 44.34], [1.67, 8.19, 42.97], [-0.13, 9.34, 42.28], [2.28, 2.86, 42.23], [3.54, 9.43, 42.18], [5.19, 0.79, 41.49], [-0.5, 9.73, 40.02], [1.15, 1.09, 39.33], [2.41, 7.66, 39.28], [4.82, 1.19, 39.23], [3.02, 2.33, 38.54], [0.78, 1.48, 37.07], [3.59, 9.15, 36.38], [0.23, 9.2, 36.33], [2.64, 2.72, 36.28], [0.84, 3.87, 35.59], [3.18, 9.48, 34.21], [4.9, 0.9, 33.64], [1.55, 0.92, 33.47], [2.65, 7.38, 33.46], [0.88, 8.61, 32.76], [4.48, 1.18, 31.46], [2.87, 2.56, 30.86], [-0.45, 2.5, 31.03], [0.59, 8.98, 30.65], [2.33, 0.9, 29.49], [5.97, 5.17, 48.56], [4.27, 6.38, 47.8], [8.99, 3.05, 47.93], [5.45, 3.1, 47.88], [3.76, 4.29, 47.16], [3.9, 6.64, 45.68], [7.9, 1.37, 45.12], [6.77, 4.57, 45.09], [3.34, 4.58, 44.96], [-0.68, 2.54, 44.34], [7.43, 1.67, 42.97], [5.63, 2.82, 42.28], [4.58, 6.12, 42.23], [9.3, 2.91, 42.18], [7.5, 4.06, 41.49], [5.26, 3.21, 40.02], [3.46, 4.36, 39.33], [8.17, 1.14, 39.28], [7.12, 4.45, 39.23], [5.32, 5.59, 38.54], [3.08, 4.75, 37.07], [9.35, 2.63, 36.38], [6.0, 2.68, 36.33], [4.95, 5.98, 36.28], [3.15, 7.13, 35.59], [8.97, 3.04, 34.21], [7.26, 4.3, 33.5], [3.83, 4.19, 33.49], [8.46, 0.9, 33.51], [6.7, 2.15, 32.98], [6.77, 4.5, 31.27], [4.93, 5.49, 30.39], [1.69, 5.77, 30.64], [6.38, 2.31, 30.87], [4.69, 3.3, 29.91], [-2.1, 8.43, 48.56], [6.57, 9.64, 47.8], [0.92, 6.31, 47.93], [7.75, 6.36, 47.88], [6.07, 7.55, 47.16], [9.66, 0.12, 45.68], [-0.17, 4.63, 45.12], [-1.3, 7.83, 45.09], [5.65, 7.84, 44.96], [1.62, 5.81, 44.34], [-0.64, 4.93, 42.97], [7.94, 6.08, 42.28], [6.89, 9.38, 42.23], [1.23, 6.17, 42.18], [-0.57, 7.32, 41.49], [7.56, 6.47, 40.02], [5.76, 7.62, 39.33], [0.1, 4.4, 39.28], [-0.94, 7.71, 39.23], [-2.75, 8.85, 38.54], [5.39, 8.01, 37.07], [1.28, 5.89, 36.38], [-2.07, 5.94, 36.33], [-3.12, 9.25, 36.28], [8.91, 0.61, 35.59], [0.82, 6.3, 34.23], [-0.92, 7.48, 33.4], [6.11, 7.45, 33.48], [0.36, 4.26, 33.48], [-1.38, 5.48, 32.66], [-1.33, 7.95, 30.93], [-2.96, 9.18, 29.97], [3.85, 8.92, 30.83], [-1.98, 5.76, 30.38], [6.54, 7.02, 29.84]], "relaxed_positions_A": [[2.89, 2.3, 7.44], [6.27, 4.74, 7.8], [4.39, 2.21, 8.21], [6.03, 1.92, 7.54], [2.37, 5.06, 8.22], [-0.4, 4.88, 8.15], [1.13, 3.18, 8.31], [0.95, 6.58, 8.64], [4.17, 7.96, 8.84], [7.53, 1.71, 8.53], [9.15, 1.07, 8.44], [2.61, 8.51, 8.55], [7.46, 6.0, 8.89], [4.8, 3.78, 8.97], [4.73, 6.34, 8.78], [7.62, 3.45, 8.98], [0.26, 8.62, 9.51], [1.24, 1.22, 9.52], [10.16, 0.24, 9.73], [-1.57, 4.86, 9.57], [3.47, 4.93, 9.65], [1.76, 9.61, 9.77], [6.73, 1.01, 9.99], [5.3, 8.72, 9.9], [2.34, 3.56, 10.34], [-0.52, 6.25, 10.4], [-0.54, 3.62, 10.53], [2.37, 6.26, 10.5], [-2.57, 8.49, 10.59], [4.19, 1.4, 10.0], [6.21, 6.73, 10.63], [6.19, 3.14, 10.79], [2.49, 1.82, 10.56], [-0.86, 7.96, 10.66], [4.67, 4.9, 11.21], [7.5, 4.93, 11.24], [2.14, 9.02, 11.46], [9.82, 0.8, 11.44], [0.88, 4.87, 11.75], [7.76, 0.02, 11.88], [2.6, 7.35, 11.85], [9.49, 2.49, 11.8], [4.29, 7.56, 12.26], [7.8, 2.3, 12.27], [-0.49, 8.42, 12.38], [2.28, 1.38, 12.29], [4.28, 0.58, 12.89], [-2.61, 9.16, 12.81], [7.79, 5.51, 12.86], [4.31, 4.3, 12.82], [5.27, 2.79, 12.85], [6.8, 6.98, 12.88], [0.14, 3.12, 13.08], [1.59, 6.66, 13.08], [-0.89, 5.78, 13.23], [2.62, 4.0, 13.23], [5.65, 9.19, 13.75], [6.45, 0.59, 13.75], [6.92, 2.45, 13.92], [1.73, 2.45, 13.92], [5.19, 7.34, 13.92], [0.0, 7.34, 13.92], [4.72, 5.48, 14.08], [7.38, 4.3, 14.08], [0.89, 8.89, 14.6], [0.84, 0.89, 14.6], [3.32, 1.77, 14.75], [-1.59, 8.01, 14.75], [8.51, 2.06, 14.92], [3.6, 7.72, 14.92], [-0.86, 4.28, 14.97], [2.59, 5.5, 14.97], [2.59, 9.17, 14.97], [9.51, 0.61, 14.97], [0.47, 6.26, 15.44], [1.26, 3.52, 15.44], [6.08, 7.16, 15.6], [6.02, 2.62, 15.6], [2.59, 0.0, 16.03], [6.05, 4.89, 16.03], [7.78, 7.34, 16.03], [4.32, 2.45, 16.03], [8.18, 5.67, 16.46], [3.92, 4.11, 16.46], [9.21, 0.08, 16.63], [2.9, 9.7, 16.63], [4.32, 7.95, 17.09], [7.78, 1.83, 17.09], [0.86, 3.06, 17.09], [0.86, 6.72, 17.09], [2.57, 6.26, 17.15], [-0.84, 3.52, 17.15], [4.02, 1.28, 17.32], [-2.29, 8.51, 17.32], [1.17, 1.36, 17.46], [0.56, 8.42, 17.46], [7.05, 3.83, 17.98], [5.05, 5.95, 17.98], [3.46, 4.89, 18.15], [5.19, 0.0, 18.15], [0.0, 0.0, 18.15], [-1.73, 4.89, 18.15], [-0.14, 5.95, 18.32], [1.87, 3.83, 18.32], [5.75, 8.42, 18.84], [6.35, 1.36, 18.84], [2.9, 8.51, 18.98], [9.21, 1.28, 18.98], [4.35, 3.52, 19.15], [7.75, 6.26, 19.15], [2.59, 1.83, 19.21], [-0.86, 7.95, 19.21], [6.05, 6.72, 19.21], [6.05, 3.06, 19.21], [-2.29, 9.7, 19.67], [4.02, 0.08, 19.67], [-1.26, 4.11, 19.84], [2.99, 5.67, 19.84], [4.32, 9.78, 20.27], [0.86, 4.89, 20.27], [-0.86, 2.45, 20.27], [2.59, 7.34, 20.27], [0.84, 2.62, 20.7], [0.89, 7.16, 20.7], [6.45, 3.52, 20.87], [5.65, 6.26, 20.87], [7.78, 5.5, 21.33], [4.32, 4.28, 21.33], [4.32, 0.61, 21.33], [-2.59, 9.17, 21.33], [-1.59, 7.72, 21.39], [3.32, 2.06, 21.39], [3.6, 8.01, 21.56], [8.51, 1.77, 21.56], [6.02, 0.89, 21.7], [6.08, 8.89, 21.7], [2.2, 4.3, 22.22], [-0.47, 5.48, 22.22], [0.0, 7.34, 22.39], [5.19, 7.34, 22.39], [1.73, 2.45, 22.39], [6.92, 2.45, 22.39], [1.26, 0.59, 22.55], [0.47, 9.19, 22.55], [7.87, 4.0, 23.08], [4.29, 5.76, 23.05], [6.8, 6.64, 23.22], [5.32, 3.16, 23.18], [1.62, 6.95, 23.49], [0.14, 2.8, 23.45], [2.63, 9.15, 23.43], [9.49, 0.64, 23.49], [-0.79, 4.3, 23.51], [2.6, 5.48, 23.47], [7.38, 1.44, 23.89], [4.65, 8.32, 23.98], [2.59, 2.3, 24.06], [-0.94, 7.58, 23.97], [6.17, 4.82, 24.45], [2.57, 0.02, 24.36], [4.27, 2.54, 24.44], [-2.59, 7.42, 24.43], [4.63, 0.86, 24.75], [-2.99, 9.05, 24.97], [2.41, 4.87, 25.13], [-0.44, 4.82, 25.17], [1.01, 3.1, 25.74], [1.14, 6.7, 25.79], [4.19, 7.68, 25.7], [7.75, 2.02, 25.51], [9.38, 1.35, 25.68], [2.62, 8.66, 25.68], [7.94, 6.56, 25.97], [4.71, 3.59, 25.77], [5.13, 6.17, 25.74], [7.51, 3.71, 25.98], [0.03, 8.74, 26.3], [1.57, 1.05, 26.58], [10.35, 0.04, 26.65], [-1.48, 4.87, 26.81], [3.64, 4.93, 26.67], [5.0, 0.17, 26.31], [6.58, 1.23, 26.55], [5.32, 8.59, 26.8], [2.71, 3.33, 27.43], [-0.38, 6.32, 27.43], [-0.46, 3.49, 27.46], [3.0, 6.62, 26.89], [-2.54, 8.53, 27.82], [4.44, 1.05, 27.76], [6.35, 6.63, 27.6], [5.76, 3.14, 27.74], [2.72, 1.58, 27.84], [-1.27, 7.73, 26.96], [4.84, 5.14, 28.13], [7.76, 5.01, 28.28], [9.65, 0.72, 28.3], [7.54, 0.01, 28.07], [9.22, 2.43, 28.62], [7.47, 2.14, 28.85], [3.67, 1.94, 48.84], [1.96, 3.15, 48.08], [3.23, 9.6, 48.21], [-0.32, 9.65, 48.16], [1.46, 1.06, 47.44], [1.59, 3.41, 45.96], [2.14, 7.92, 45.4], [4.47, 1.34, 45.37], [1.04, 1.35, 45.24], [3.93, 9.1, 44.62], [1.67, 8.22, 43.25], [-0.13, 9.37, 42.56], [2.28, 2.89, 42.51], [3.54, 9.46, 42.46], [5.19, 0.83, 41.77], [-0.5, 9.76, 40.3], [1.15, 1.13, 39.61], [2.41, 7.69, 39.56], [4.82, 1.22, 39.51], [3.02, 2.36, 38.82], [0.78, 1.52, 37.35], [3.59, 9.18, 36.66], [0.23, 9.23, 36.61], [2.65, 2.76, 36.56], [0.84, 3.9, 35.87], [3.18, 9.5, 34.41], [4.86, 0.96, 33.81], [1.55, 0.98, 33.69], [2.7, 7.39, 33.62], [0.91, 8.65, 32.85], [4.45, 1.23, 31.56], [2.8, 2.63, 30.89], [-0.52, 2.52, 31.1], [0.6, 9.0, 30.66], [2.32, 0.9, 29.49], [5.97, 5.2, 48.84], [4.27, 6.41, 48.08], [8.99, 3.08, 48.21], [5.45, 3.13, 48.16], [3.76, 4.32, 47.44], [3.9, 6.67, 45.96], [7.9, 1.4, 45.4], [6.77, 4.6, 45.37], [3.35, 4.61, 45.24], [-0.68, 2.58, 44.62], [7.43, 1.7, 43.25], [5.63, 2.85, 42.56], [4.58, 6.15, 42.51], [9.3, 2.94, 42.46], [7.5, 4.09, 41.77], [5.26, 3.24, 40.3], [3.46, 4.39, 39.61], [8.17, 1.17, 39.56], [7.13, 4.48, 39.51], [5.32, 5.62, 38.82], [3.08, 4.78, 37.35], [9.35, 2.66, 36.66], [6.0, 2.71, 36.61], [4.95, 6.02, 36.56], [3.15, 7.16, 35.87], [8.96, 3.07, 34.42], [7.21, 4.35, 33.68], [3.82, 4.23, 33.62], [8.5, 0.9, 33.69], [6.7, 2.17, 33.12], [6.74, 4.55, 31.37], [4.89, 5.56, 30.43], [1.62, 5.77, 30.73], [6.41, 2.33, 30.93], [4.69, 3.31, 29.9], [-2.1, 8.46, 48.84], [6.57, 9.67, 48.08], [0.92, 6.34, 48.21], [7.75, 6.39, 48.16], [6.07, 7.58, 47.44], [9.66, 0.15, 45.96], [-0.17, 4.66, 45.4], [-1.3, 7.86, 45.37], [5.65, 7.87, 45.24], [1.62, 5.84, 44.62], [-0.64, 4.96, 43.25], [7.94, 6.11, 42.56], [6.89, 9.41, 42.51], [1.23, 6.2, 42.46], [-0.57, 7.35, 41.77], [7.57, 6.5, 40.3], [5.76, 7.65, 39.61], [0.1, 4.43, 39.56], [-0.94, 7.74, 39.51], [-2.75, 8.88, 38.82], [5.39, 8.04, 37.35], [1.28, 5.92, 36.66], [-2.07, 5.97, 36.61], [-3.12, 9.28, 36.56], [8.91, 0.64, 35.87], [0.82, 6.34, 34.42], [-0.94, 7.54, 33.55], [6.11, 7.5, 33.69], [0.39, 4.25, 33.64], [-1.38, 5.48, 32.79], [-1.35, 7.96, 31.04], [-3.03, 9.19, 30.03], [3.89, 8.93, 30.88], [-1.9, 5.74, 30.43], [6.55, 7.03, 29.83]], "largest_force_eV_per_A": 0.05}, "notes_on_the_results": {"warnings": ["Y₃Al₅O₁₂'s bare levels, and so the dipole, are those of its partly filled plane, and may be far from a real surface's. So may the line-up, where the crystals hardly bond.", "Alone, the slab of Y₃Al₅O₁₂ has rearranged, moving an atom of O by 2.8 Å. Its bare levels are that slab's, and the work is measured against it.", "The method joins the film to the table's slab again only where under 0.5 J/m² of work is left, so this joined cell is the search's own, and may not be the lowest. A lower one would have a higher work, and could have another line-up and dipole.", "The comparison with measurements had each search's own bare slabs and joined cell, so it doesn't test a work that is found this way."]}, "run_times": ["structure search with the learned potential PET-MAD and D3 (305 atoms): 1,174 s on 16 vCPUs (AMD EPYC).", "r²SCAN+rVV10 potentials and edges of a bulk crystal in our DFT code, 2 runs (5 to 80 atoms): 13 to 14 s each on 16 vCPUs (AMD EPYC, Intel Xeon).", "HSE06 band edges of a bulk crystal in our DFT code (80 atoms): 28 s on 60 vCPUs (AMD EPYC).", "HSE06 band edges of a bulk crystal in our DFT code (5 atoms): 119 s on 16 vCPUs (AMD EPYC).", "r²SCAN+rVV10 relaxation of a slab in our DFT code, 3 runs (105 to 305 atoms): 116 to 1,539 s each on 16 vCPUs (AMD EPYC, Intel Xeon).", "r²SCAN+rVV10 single point of a slab in our DFT code, 3 runs (105 to 305 atoms): 54 to 368 s each on 16 vCPUs (AMD EPYC, Intel Xeon).", "r²SCAN+rVV10 single point of the table's slab in our DFT code (200 atoms): 101 s on 16 vCPUs (AMD EPYC).", "HSE06 band edges of Y₃Al₅O₁₂, at listed points and over the zone, in our DFT code (80 atoms): 61 s on 16 vCPUs (AMD EPYC).", "HSE06 band edges of Sm₂O₂Te, at listed points and over the zone, in our DFT code (5 atoms): 12 s on 16 vCPUs (AMD EPYC)."]}